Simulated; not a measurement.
{"reaction": "MoO2Br2 + Si(NH2)4 → MoO2(NHSi(NH2)3)Br + HBr", "site": "Si(NH2)4 stands for an amino group. The surface is silicon nitride.", "what": "Exchange. It breaks Mo–Br and H–N, and makes Mo–N and H–Br.", "about": "In area-selective deposition, unwanted growth often starts at a few sites or flaws of the surface that should stay bare. This is one first reaction at such a site, of a precursor, a fragment of one, an inhibitor, a co-reactant or a by-product. The second reactant is a small molecule that stands for one site of a surface, and its other groups only cap the bonds that would go on into the solid. It's free in the gas, so it lacks the solid's stiffness, crowding and neighbouring sites, and a cap that bends round and binds can set a value or a trend. Each molecule is taken as a monomer, though some dimerise, as many of Al's do. The entropies and rates are those of two free molecules, so they don't give a chance of sticking to a surface. The reaction was listed by rule, so the same pair may react faster in another way, and its molecules may never have been made. A complex may be held by a cap, and needn't be the lowest. Formulas show which atoms were joined at the start, and no multiple bonds.", "method": {"program": "PySCF 2.15.1, in Gaussian basis sets with density fitting. Elements beyond Kr have scalar-relativistic core potentials, and lighter ones no relativity.", "search": "The learned potential OrbMol-v2 searched each molecule's shapes, conformers and spins. It sought the path from random guesses with the bonds half made, and by drawing the free molecules together, and followed each saddle down on both sides. Isomers of one complex are taken to interconvert freely.", "structures": "The lowest few forms of each molecule and the lowest path's saddles were relaxed in ωB97X-D3(BJ), in def2-TZVP with def2-SVP on C and H. So were that path's intermediates, and the reactants' complex and the deepest one where the potential binds them by over 34 kJ/mol, in one whole spin. That functional also gave the harmonic vibrations (by finite differences), the dipoles, the Mayer bond orders and the Hirshfeld charges, whose free atoms are spherical, spin-restricted Hartree–Fock ones.", "energies": "Single points on those structures in def2-TZVPD, with no counterpoise correction. ωB97M-V is the main method, and each molecule has the spin that is lowest in it. Open shells are unrestricted, and so is a singlet saddle, pair's complex or molecule with a partly filled d shell, where ωB97X-D3(BJ) finds that lower. Those states were tested for stability only in that functional, from which the others start. The d⁰ molecules of Cr, Ru and Os were tested too, unless a doubt says otherwise, but are taken as open shells only where all four functionals prefer that by 8 kJ/mol or more, since exact exchange favours it. Other singlet molecules are restricted and untested. r²SCAN has no exact exchange, and usually puts barriers too low. Spin–orbit coupling is left out, but for the levels of free O, OH and halogen atoms, which are from separate first-order PBE0 runs in our DFT code.", "CCSD(T)": "On restricted Hartree–Fock orbitals with a frozen core, in def2-TZVPP, plus MP2's change on going to def2-QZVPP. It isn't extrapolated to a complete basis. Transition metals' outer s and p shells, and the d shells of Ga to Br and In to I, are correlated in these valence bases with no counterpoise correction, which overbinds their saddles and complexes (by up to 26 kJ/mol, or 39%, in a few tests in MP2).", "thermal_terms": "Ideal gases at 1 bar, of rigid rotors with unscaled harmonic vibrations, each in one conformer. The entropy of modes under about 100 cm⁻¹ is damped by Grimme's formula. All the methods share these terms.", "rates": "Transition-state theory from the free reactants over each saddle, with Eckart's tunnelling. That is in series with their meeting, as hard spheres 5 Å across, and with the products' parting, by detailed balance with such a meeting (or for a single product, with its falling apart at kT/h). They're forward rates, in the limit of high pressure, with any complex in a steady state. An error of 10 kJ/mol changes one eightfold at 300 °C. The shared entropies' error can be tenfold too, and isn't in the spread."}, "known_errors": ["Against measurements on small molecules, ωB97M-V missed three of our five marks. Its reaction enthalpies are off by 7 kJ/mol on average (8%) in 27 cases with no transition metal, which passed, and by 20 (24%) in 14 with one, which missed. Its 16 rates of abstraction are off threefold on average, which passed. Its 12 other rates are off twentyfold, and their changes between like cases by 106%, which missed. The worst are its only two of transition metals: Ti(NMe2)4 with NH3 is ten million times too slow, for no known reason, and Fe(CO)4 with H2, which changes spin, 20,000 times too fast. Its 20 activation energies are off by 7 kJ/mol (42%), which missed. In that order CCSD(T), which lacks that Ti case, is off by 6%, 16%, elevenfold, eightfold and 21%. Four more cases have no calculated rate. Nearly all the rates are of silanes and germanes, and none is of Mo, W, Ru, Rh or Ir, nor of an exchange between centres, a silylation, an addition to an oxo or a transfer of O.", "In 47 random cases with a rate, most of them small, a separate search from other random starts gave one over ten times higher in 1 (2%), by 300,000 times, and over ten times lower in 2.", "DFT refines only the potential's lowest saddle for a stage, unless that fails. ", "No site's model was checked against a measurement on a surface. So a small difference between two sites may be chance."], "molecules": {"MoO2Br2": {"spin": "singlet", "reacting_bonds": ["Mo–Br 2.38 Å, order 1.03"], "charges_e": ["Mo +0.83"], "dipole_D": 1.25, "symmetry_number": 2}, "Si(NH2)4": {"spin": "singlet", "reacting_bonds": ["H–N 1.01 Å, order 0.95"], "dipole_D": 0.01, "symmetry_number": 4}, "MoO2(NHSi(NH2)3)Br": {"spin": "singlet", "reacting_bonds": ["Mo–N 1.96 Å, order 0.96"], "charges_e": ["Mo +0.85"], "dipole_D": 6.57, "symmetry_number": 1}, "HBr": {"spin": "singlet", "reacting_bonds": ["H–Br 1.42 Å, order 0.99"], "dipole_D": 0.95, "symmetry_number": 1}}, "reaction_enthalpy_at_298_K_kJ_mol": {"ωB97M-V": 3.8, "PW6B95-D3(BJ)": 7.4, "PBE0-D3(BJ)": 7.5, "r²SCAN-D4": 12.0, "CCSD(T)": 5.2, "range": "8.2 kJ/mol, of values near zero", "signs": "agree"}, "of_which_zero_point_kJ_mol": -8.5, "reaction_entropy_at_298_K_J_mol_K": -25.4, "ωB97M-V_reaction_free_energy_at_1_bar_kJ_mol": {"100 °C": 13.7, "200 °C": 16.9, "300 °C": 20.1, "400 °C": 23.3}, "paths": [{"whole_spin": "singlet", "tries": 200, "path": "The lowest found. A lower one may exist.", "stages": [{"saddle_between": "the reactants' complex and the products' complex, by descents in DFT", "imaginary_mode_cm-1": "267i", "enthalpy_over_the_free_reactants_at_298_K_kJ_mol": {"ωB97M-V": -7.1, "PW6B95-D3(BJ)": -6.6, "PBE0-D3(BJ)": -17.8, "r²SCAN-D4": -13.0, "range": "11.2 kJ/mol, 101% of their mean size", "signs": "agree"}, "of_which_zero_point_kJ_mol": -5.9, "entropy_at_298_K_J_mol_K": -182.6, "parting": ["Mo–Br 3.76 Å, order 0.09", "H–N 1.53 Å, order 0.18"], "forming": ["Mo–N 2.05 Å, order 0.75", "H–Br 1.55 Å, order 0.74"], "other_bonds_between_the_two": ["Mo–N 2.34 Å, order 0.43"], "charge_on_the_first_reactants_atoms_e": -0.23, "structure_Å": "Mo 0.00 0.00 0.00; Br -1.95 3.08 0.93; Br -2.19 -1.08 -0.14; O 0.16 0.60 -1.55; O 1.14 -1.20 0.20; N 0.77 1.67 0.88; H 1.50 2.19 0.41; H -0.51 2.51 0.82; Si 0.77 1.26 2.56; N 2.17 0.43 3.02; H 2.40 0.25 3.98; H 2.66 -0.17 2.38; N 0.42 2.43 3.73; H 1.15 2.95 4.18; H -0.44 2.97 3.66; N -0.62 0.19 2.25; H -0.68 -0.69 2.74; H -1.54 0.64 2.28"}], "lowest_complexes_found": [{"what": "the reactants' complex", "enthalpy_over_the_free_reactants_at_298_K_kJ_mol": {"ωB97M-V": -110.2, "PW6B95-D3(BJ)": -106.6, "PBE0-D3(BJ)": -104.4, "r²SCAN-D4": -92.8, "range": "17.4 kJ/mol, 17% of their mean size", "signs": "agree"}, "entropy_at_298_K_J_mol_K": -186.5, "parting": ["Mo–Br 2.52 Å, order 0.87", "H–N 1.01 Å, order 0.92"], "forming": ["Mo–N 2.39 Å, order 0.34", "H–Br 2.86 Å, order 0.00"], "other_bonds_between_the_two": ["Mo–N 2.39 Å, order 0.34"], "charge_on_the_first_reactants_atoms_e": -0.29}]}], "rates": {"°C": [100, 200, 300, 400], "log10_rate_constant_cm3_per_molecule_and_s": {"ωB97M-V": [-15.1, -15.3, -15.4, -15.4], "PW6B95-D3(BJ)": [-15.2, -15.3, -15.4, -15.5], "PBE0-D3(BJ)": [-13.6, -14.1, -14.4, -14.6], "r²SCAN-D4": [-14.3, -14.6, -14.8, -15.0], "range": [1.6, 1.2, 1.0, 0.9]}, "ωB97M-V_log10_chance_per_collision": [-5.5, -5.7, -5.9, -6.0], "ωB97M-V_limited_at_300_°C_by": "a saddle", "ωB97M-V_tunnelling_factor_at_the_highest_saddle": [1.0, 1.0, 1.0, 1.0]}, "doubts": ["Some of these results are doubtful; see the notes after them."], "notes_on_the_results": {"doubts": ["The pair has a bound form at -110 kJ/mol in ωB97M-V, far under both the free reactants and the products. Unless only a cap holds that, the molecule may stay on the site instead, or react in another way.", "In the product the new group has bent back and binds the metal again (Mo–N 2.45 Å, order 0.33), which lowers its enthalpy and entropy. A surface may not allow that, unless it's by a neighbouring group of the site itself.", "The highest saddle is also held by another of the model's groups (Mo–N 2.34 Å, order 0.43). Unless that is a neighbouring group of the site itself, a surface may not offer it, so the saddle may lie too low."]}, "run_times": ["search over shapes, conformers and spins, with the learned potential OrbMol-v2, 4 runs (2 to 16 atoms): 14 to 85 s each on 4 vCPUs (AMD EPYC).", "ωB97X-D3(BJ) relaxations and vibrations, and single points in four functionals, in PySCF, 2 runs (5 to 13 atoms): 249 to 280 s each on 8 vCPUs (AMD EPYC).", "ωB97X-D3(BJ) relaxations and vibrations, and single points in four functionals, in PySCF (16 atoms): 2,229 s on 16 vCPUs (AMD EPYC).", "ωB97X-D3(BJ) relaxations and vibrations, and single points in four functionals, in PySCF (2 atoms): 10 s on 4 vCPUs (AMD EPYC).", "search for a reaction's path, with the learned potential OrbMol-v2, 2 runs (18 atoms): 784 to 922 s each on 16 vCPUs (AMD EPYC).", "ωB97X-D3(BJ) saddle search and vibrations, and single points in four functionals, in PySCF (18 atoms): 6,863 s on 16 vCPUs (Intel Xeon).", "ωB97X-D3(BJ) relaxation of a complex, its vibrations, and single points in four functionals, in PySCF (18 atoms): 3,780 s on 16 vCPUs (AMD EPYC).", "CCSD(T) in a triple-zeta basis, and MP2 in that and a quadruple-zeta one, in PySCF, 2 runs (5 to 13 atoms): 657 to 796 s each on 8 vCPUs (AMD EPYC).", "CCSD(T) in a triple-zeta basis, and MP2 in that and a quadruple-zeta one, in PySCF (16 atoms): 7,361 s on 32 vCPUs (AMD EPYC).", "CCSD(T) in a triple-zeta basis, and MP2 in that and a quadruple-zeta one, in PySCF (2 atoms): 6 s on 4 vCPUs (AMD EPYC)."]}